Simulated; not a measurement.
{"title": "Ordered monolayers of R–PO(OH)₂ (R = pentafluorophenyl) on bare monoclinic ZrO₂(-111)", "method": "Plane-wave PAW DFT in VASP 6.6.1, at 0 K with no vibrations. rev-vdW-DF2 relaxed the structures, and r²SCAN+rVV10, optB88-vdW and BEEF-vdW are single points on those. The three vdW-DFs use VASP's recommended PAW datasets at 500 eV, and r²SCAN+rVV10 harder ones at 600 eV. The single points have real-space projectors, a dipole correction and on a metal a finer mesh of k-points than the relaxations. Smearing is Gaussian, of 0.15 eV on a metal and otherwise 0.03, and energies are extrapolated to none. At each density, rigid molecules with extended chains were packed from random starts, the learned potential PET-MAD-S with D3 relaxed and varied the best of those, and DFT relaxed the lowest few. The free molecule is the lowest of up to four conformers, with its chain extended. A second search on the potential began from the lowest arrangements of the heads and their protons that it had found with ethyl tails.", "known_errors": "This kind of calculation missed our marks against measured monolayers, each of which was compared at its measured density, or else at the one with the lowest energy per molecule. For 33 layers the change of work function was off by 0.5 to 0.6 eV (69 to 87%, by the functional), mostly too negative, which is about as poor as guessing one value. Only 8 of those were measured from a clean face, and there rev-vdW-DF2 was off by 0.4 eV (56%). The tilts of 22 were off by 23° (109%), mostly too large. The thicknesses of 13 were off by 18%, and the densities of 18 by 19%, both mostly too small. The energies are unchecked. A second, harder search of 55 random layers found a packing over 0.1 eV lower for 3 of them, by up to 0.3 eV (16%). It moved their changes of work function, which depend strongly on the packing, by about 0.14 eV (12%) on average, and by up to 1.6 eV. Finer k-points moved 16 layers' energies by at most 0.02 eV (0.3% on average). The layer is a perfect crystal with at most three molecules in its cell, on a flat face. So small a cell can space the heads unevenly, which overstates a layer's crowding. A real layer has disordered chains, domains and pinholes, and may rebuild the face, as thiolates do on Cu, Ag and Au by binding adatoms. The search started from the stated form of the head, with acidic protons free to move, so another form may be lower. No barrier to forming the layer, or to its falling apart, was calculated. The energies leave out the entropy that a gas loses on binding, and any solvent, so they don't by themselves say which density forms. ", "face": {"name": "bare monoclinic ZrO₂(-111)", "made": "The slab was cut from the bulk crystal, with 3 trilayers, of which the lowest is held. Its back is bare and relaxed. It keeps the lattice constants of r²SCAN+rVV10, and was relaxed again in each layer's own cell."}, "molecule": {"formula": "C₆H₂F₅O₃P", "smiles": "OP(=O)(O)c1c(F)c(F)c(F)c(F)c1F", "R": "pentafluorophenyl"}, "equation": "R–PO(OH)₂ → RPO₃H* + H*", "notation": "* marks what is on the face, and a negative energy is downhill from the clean face and the gas. The H* is on one of the face's anions. A tilt is from the face's normal, and the thickness runs from the clean face's highest atom to each molecule's highest, both other than H, and is averaged over the cell's molecules. The change of work function is that of the vacuum level over the face, against that under the slab. It leaves out band bending.", "layers": [{"molecules_per_nm²": 3.38, "area_per_molecule_Å²": 29.6, "molecules_in_the_cell": 3, "k_points": "2×2", "energy_of_the_equation_per_molecule_eV": {"rev-vdW-DF2": -3.37, "r²SCAN+rVV10": -3.76, "optB88-vdW": -3.71, "BEEF-vdW": -2.81}, "energy_per_area_in_rev-vdW-DF2_eV_per_nm²": -11.4, "change_of_work_function_eV": {"rev-vdW-DF2": 0.35, "r²SCAN+rVV10": 0.39, "optB88-vdW": 0.37, "BEEF-vdW": 0.49}, "tilt_of_each_tail_degrees": [26, 41, 29], "thickness_Å": 6.8, "each_molecule's_bonds_to_the_face_Å": ["O–Zr 2.20, O–Zr 2.29", "O–Zr 2.10, O–Zr 2.23", "O–Zr 2.19, O–Zr 2.23"], "packings_relaxed_with_the_potential": 478, "DFT's_other_packings_above_it_eV_per_molecule": [0.13, 0.14], "notes_on_the_results": {"doubts": ["Protons moved as it relaxed. In each cell the molecules have given 4 to the face, where by the equation they give 3. The values are of the relaxed structure."]}}, {"molecules_per_nm²": 2.25, "area_per_molecule_Å²": 44.3, "molecules_in_the_cell": 1, "k_points": "3×3", "energy_of_the_equation_per_molecule_eV": {"rev-vdW-DF2": -3.7, "r²SCAN+rVV10": -4.14, "optB88-vdW": -3.92, "BEEF-vdW": -3.12}, "energy_per_area_in_rev-vdW-DF2_eV_per_nm²": -8.3, "change_of_work_function_eV": {"rev-vdW-DF2": 0.14, "r²SCAN+rVV10": 0.18, "optB88-vdW": 0.16, "BEEF-vdW": 0.28}, "tilt_of_each_tail_degrees": [14], "thickness_Å": 7.3, "each_molecule's_bonds_to_the_face_Å": ["O–Zr 2.14, O–Zr 2.18, O–Zr 2.25"], "packings_relaxed_with_the_potential": 218, "DFT's_other_packings_above_it_eV_per_molecule": [0.04, 0.13], "notes_on_the_results": {"doubts": ["Protons moved as it relaxed. In each cell the molecules have given 2 to the face, where by the equation they give 1. The values are of the relaxed structure."]}}], "between_the_densities": {"molecules_per_nm²_with_the_lowest_energy_per_molecule": {"rev-vdW-DF2": 2.25, "r²SCAN+rVV10": 2.25, "optB88-vdW": 2.25, "BEEF-vdW": 2.25}, "one_density_is_within_0.05_eV_of_the_lowest_in_every_method": true, "energy_of_each_added_molecule_eV": {"from 2.25 to 3.38 per nm²": {"rev-vdW-DF2": -2.7, "r²SCAN+rVV10": -3.0, "optB88-vdW": -3.3, "BEEF-vdW": -2.2}}, "note": "An added molecule's energy is a small difference between two layers, which magnifies their errors several times."}, "structure_of_one_layer": {"molecules_per_nm²": 3.38, "cell_Å": [[-11.97, 0.0, 0.0], [-0.67, -7.41, 0.0], [0.0, 0.0, 36.0]], "atoms_Å": ["O -10.29 -0.47 1.00 held", "O -1.96 -6.97 1.45 held", "O -1.88 -3.17 1.54 held", "Zr -8.76 -1.36 1.90 held", "O -4.41 -6.75 1.93 held", "Zr -2.49 -1.11 2.15 held", "Zr -6.33 -7.28 2.43 held", "O -4.52 -1.68 2.14 held", "Zr -5.73 -3.35 2.43 held", "O -0.44 -1.56 2.95 held", "O -6.88 -1.45 3.15 held", "O -9.70 -0.61 3.50 held", "O -2.56 -0.74 4.14", "O -5.95 -7.21 4.53", "O -6.07 -3.41 4.74", "Zr -0.78 -1.64 5.08", "O -2.08 -3.24 5.20", "Zr -6.60 -1.41 5.32", "Zr -9.69 -0.17 5.52", "O -8.56 -1.99 5.51", "Zr -4.17 -7.29 5.79", "O -4.57 -1.83 6.08", "O -5.31 -5.43 6.32", "O -1.81 -0.81 6.67", "O -6.68 -1.18 7.45", "O -9.36 -0.20 7.74", "O -4.57 -7.45 7.92", "Zr -4.93 -1.96 8.24", "O -6.05 -3.63 8.75", "Zr -4.94 -5.41 8.46", "Zr -1.78 -0.37 8.73", "O -0.68 -2.25 8.74", "Zr -7.59 -0.07 9.03", "O -8.58 -2.13 9.50", "O -3.14 -1.92 9.57", "O -5.88 -1.07 9.91", "O -4.64 -4.18 1.00 held", "O -7.61 -3.26 1.45 held", "O -8.20 -6.88 1.54 held", "Zr -3.11 -5.06 1.90 held", "O -10.06 -3.05 1.93 held", "Zr -8.81 -4.81 2.15 held", "Zr -11.98 -3.58 2.43 held", "O -10.84 -5.38 2.14 held", "Zr -12.05 -7.06 2.43 held", "O -6.76 -5.27 2.95 held", "O -1.23 -5.15 3.15 held", "O -4.05 -4.31 3.50 held", "O -8.88 -4.49 4.15", "O -11.59 -3.51 4.52", "O -12.39 -7.10 4.76", "Zr -7.10 -5.34 5.07", "O -8.37 -6.96 5.34", "Zr -0.94 -5.10 5.31", "Zr -4.03 -3.84 5.50", "O -2.89 -5.68 5.61", "Zr -9.83 -3.56 5.79", "O -10.81 -5.55 6.11", "O -11.00 -1.74 6.30", "O -8.05 -4.40 6.66", "O -0.88 -4.58 7.33", "O -3.71 -3.68 7.72", "O -10.11 -3.59 7.93", "Zr -11.19 -5.64 8.20", "O -12.46 -7.22 8.36", "Zr -10.71 -1.67 8.54", "Zr -8.08 -4.19 8.71", "O -6.95 -6.01 8.59", "Zr -1.95 -3.88 8.99", "O -2.88 -5.80 8.87", "O -9.41 -5.68 9.22", "O -12.22 -4.77 9.85", "O -8.34 -6.97 11.17", "P -8.41 -5.57 11.79", "O -9.85 -5.09 12.15", "O -7.74 -4.45 10.97", "C -7.55 -5.64 13.38", "C -7.42 -4.46 14.13", "F -7.90 -3.29 13.63", "C -6.82 -4.42 15.38", "F -6.69 -3.26 16.05", "C -6.33 -5.61 15.93", "F -5.73 -5.59 17.13", "C -6.45 -6.80 15.23", "F -5.97 -7.94 15.76", "C -7.05 -6.81 13.97", "F -7.12 -8.01 13.35", "H -6.28 -3.86 11.50", "O 0.61 -8.51 10.57", "P -0.42 -7.79 11.49", "O -1.83 -7.85 10.87", "O -0.01 -6.36 11.82", "C -0.24 -8.74 13.03", "C 0.67 -8.37 14.03", "F 1.32 -7.18 14.00", "C 1.00 -9.21 15.10", "F 1.90 -8.81 16.02", "C 0.44 -10.47 15.17", "F 0.78 -11.31 16.17", "C -0.46 -10.89 14.20", "F -1.00 -12.12 14.26", "C -0.78 -10.02 13.15", "F -1.64 -10.49 12.21", "H 1.30 -5.74 12.07", "O -3.06 -4.11 10.91", "P -4.30 -4.76 11.51", "O -4.97 -5.81 10.62", "O -5.35 -3.62 11.84", "C -3.82 -5.46 13.11", "C -3.69 -6.82 13.40", "F -4.13 -7.77 12.54", "C -3.15 -7.25 14.61", "F -3.00 -8.56 14.88", "C -2.78 -6.32 15.58", "F -2.26 -6.75 16.75", "C -2.95 -4.96 15.34", "F -2.57 -4.06 16.26", "C -3.44 -4.56 14.11", "F -3.53 -3.23 13.87", "H -5.56 -0.73 10.76", "H -3.19 -1.96 10.55", "H -8.67 -2.17 10.47", "H -12.22 -5.32 10.70"]}, "run_times": ["rev-vdW-DF2 relaxation of a molecule in VASP, with the learned potential PET-MAD-S choosing the steps, 3 runs (17 atoms): 539 to 805 s each on 32 vCPUs (AMD EPYC).", "single points of a molecule in VASP, in rev-vdW-DF2, optB88-vdW, BEEF-vdW (17 atoms): 425 s on 32 vCPUs (AMD EPYC).", "single points of a molecule in VASP, in r²SCAN+rVV10 (17 atoms): 292 s on 32 vCPUs (AMD EPYC).", "search over packings with the learned potential PET-MAD-S and D3, 10 runs (111 to 123 atoms): 603 to 1,706 s each on 32 vCPUs (AMD EPYC, Intel Xeon).", "rev-vdW-DF2 relaxation in VASP, with the learned potential PET-MAD-S choosing the steps, 9 runs (53 to 123 atoms): 501 to 4,370 s each on 32 vCPUs (AMD EPYC, Intel Xeon).", "single points in VASP, in rev-vdW-DF2, optB88-vdW, BEEF-vdW, 3 runs (53 to 123 atoms): 876 to 1,389 s each on 32 vCPUs (AMD EPYC, Intel Xeon).", "single points in VASP, in r²SCAN+rVV10, 4 runs (36 to 123 atoms): 521 to 1,946 s each on 32 vCPUs (AMD EPYC, Intel Xeon).", "single points in VASP, in rev-vdW-DF2, with spin, 2 runs (53 to 123 atoms): 392 to 1,076 s each on 32 vCPUs (AMD EPYC).", "search over packings with the learned potential PET-MAD-S and D3, 10 runs (49 to 53 atoms): 247 to 446 s each on 16 vCPUs (AMD EPYC).", "rev-vdW-DF2 relaxation in VASP, with the learned potential PET-MAD-S choosing the steps, 2 runs (36 atoms): 635 to 884 s each on 16 vCPUs (AMD EPYC).", "single points in VASP, in rev-vdW-DF2, optB88-vdW, BEEF-vdW (36 atoms): 695 s on 16 vCPUs (Intel Xeon)."]}